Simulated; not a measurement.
{"reaction": "RhCl(CO) + SiHCl3 → RhH(SiCl3)Cl(CO)", "what": "Oxidative addition in the gas: the metal inserts into the Si–H bond of SiHCl3.", "about": "One reaction of two uncharged molecules in the gas. The first is a precursor for atomic layer or chemical vapour deposition, a fragment of one or the product of its earlier exchanges, and the other a co-reactant, etchant, by-product or radical that it may meet. Such reactions run where doses overlap, and are only analogues of those on a surface. The reaction was listed by rule, so the same pair may react faster in another way, and its molecules may never have been made. Each is taken as a monomer, though some, such as BH3 and many of Al's, dimerise. Formulas show which atoms are joined, and no multiple bonds.", "method": {"program": "PySCF 2.15.1, in Gaussian basis sets with density fitting. Elements beyond Kr have scalar-relativistic core potentials, and lighter ones no relativity.", "search": "The learned potential OrbMol-v2 searched each molecule's shapes, conformers and spins. It sought the path from random guesses with the bonds half made, and by drawing the free molecules together, and followed each saddle down on both sides. Isomers of one complex are taken to interconvert freely.", "structures": "The lowest few forms of each molecule and the lowest path's saddles were relaxed in ωB97X-D3(BJ), in def2-TZVP with def2-SVP on C and H. So were that path's intermediates, and the reactants' complex and the deepest one where the potential binds them by over 34 kJ/mol, in one whole spin. That functional also gave the harmonic vibrations (by finite differences), the dipoles, the Mayer bond orders and the Hirshfeld charges, whose free atoms are spherical, spin-restricted Hartree–Fock ones.", "energies": "Single points on those structures in def2-TZVPD, with no counterpoise correction. ωB97M-V is the main method, and each molecule has the spin that is lowest in it. Open shells are unrestricted, and so is a singlet saddle, pair's complex or molecule with a partly filled d shell, where ωB97X-D3(BJ) finds that lower. Those states were tested for stability only in that functional, from which the others start. The d⁰ molecules of Cr, Ru and Os were tested too, unless a doubt says otherwise, but are taken as open shells only where all four functionals prefer that by 8 kJ/mol or more, since exact exchange favours it. Other singlet molecules are restricted and untested. r²SCAN has no exact exchange, and usually puts barriers too low. Spin–orbit coupling is left out, but for the levels of free O, OH and halogen atoms, which are from separate first-order PBE0 runs in our DFT code.", "CCSD(T)": "On restricted Hartree–Fock orbitals with a frozen core, in def2-TZVPP, plus MP2's change on going to def2-QZVPP. It isn't extrapolated to a complete basis. Transition metals' outer s and p shells, and the d shells of Ga to Br and In to I, are correlated in these valence bases with no counterpoise correction, which overbinds their saddles and complexes (by up to 26 kJ/mol, or 39%, in a few tests in MP2).", "thermal_terms": "Ideal gases at 1 bar, of rigid rotors with unscaled harmonic vibrations, each in one conformer. The entropy of modes under about 100 cm⁻¹ is damped by Grimme's formula. All the methods share these terms.", "rates": "Transition-state theory from the free reactants over each saddle, with Eckart's tunnelling. That is in series with their meeting, as hard spheres 5 Å across, and with the products' parting, by detailed balance with such a meeting (or for a single product, with its falling apart at kT/h). They're forward rates, in the limit of high pressure, with any complex in a steady state. An error of 10 kJ/mol changes one eightfold at 300 °C. The shared entropies' error can be tenfold too, and isn't in the spread."}, "known_errors": ["Against measurements on small molecules, ωB97M-V missed three of our five marks. Its reaction enthalpies are off by 7 kJ/mol on average (8%) in 27 cases with no transition metal, which passed, and by 20 (24%) in 14 with one, which missed. Its 16 rates of abstraction are off threefold on average, which passed. Its 12 other rates are off twentyfold, and their changes between like cases by 106%, which missed. The worst are its only two of transition metals: Ti(NMe2)4 with NH3 is ten million times too slow, for no known reason, and Fe(CO)4 with H2, which changes spin, 20,000 times too fast. Its 20 activation energies are off by 7 kJ/mol (42%), which missed. In that order CCSD(T), which lacks that Ti case, is off by 6%, 16%, elevenfold, eightfold and 21%. Four more cases have no calculated rate. Nearly all the rates are of silanes and germanes, and none is of Mo, W, Ru, Rh or Ir, nor of an exchange between centres, a silylation, an addition to an oxo or a transfer of O.", "In 47 random cases with a rate, most of them small, a separate search from other random starts gave one over ten times higher in 1 (2%), by 300,000 times, and over ten times lower in 2.", "DFT refines only the potential's lowest saddle for a stage, unless that fails. "], "molecules": {"RhCl(CO)": {"spin": "triplet", "other_spins_over_it_kJ_mol": {"singlet, as one determinant that mixes spins (⟨S²⟩ is 0.80 in ωB97M-V), so the pure spin's gap can be twice this": {"ωB97M-V": 21.3, "PW6B95-D3(BJ)": 18.3, "PBE0-D3(BJ)": 21.6, "r²SCAN-D4": 25.5}}, "charges_e": ["Rh +0.40"], "dipole_D": 4.34, "symmetry_number": 1}, "SiHCl3": {"spin": "singlet", "reacting_bonds": ["Si–H 1.47 Å, order 0.94"], "charges_e": ["Si +0.35"], "dipole_D": 0.83, "symmetry_number": 3}, "RhH(SiCl3)Cl(CO)": {"spin": "singlet", "reacting_bonds": ["Rh–Si 2.24 Å, order 1.08", "Rh–H 1.51 Å, order 0.92"], "charges_e": ["Rh +0.28"], "dipole_D": 3.3, "symmetry_number": 1}}, "the_parted_bond_in_the_product": "Si–H 2.53 Å, order 0.06", "reaction_enthalpy_at_298_K_kJ_mol": {"ωB97M-V": -162.9, "PW6B95-D3(BJ)": -171.9, "PBE0-D3(BJ)": -180.4, "r²SCAN-D4": -213.3, "CCSD(T)": -195.4, "range": "50.4 kJ/mol, 27% of their mean size", "signs": "agree"}, "of_which_zero_point_kJ_mol": 4.0, "reaction_entropy_at_298_K_J_mol_K": -160.3, "ωB97M-V_reaction_free_energy_at_1_bar_kJ_mol": {"100 °C": -102.6, "200 °C": -86.0, "300 °C": -69.5, "400 °C": -53.0}, "paths": [{"whole_spin": "singlet", "tries": 64, "path": "The lowest found. A lower one may exist.", "stages": [{"no_barrier": "On the potential the free reactants can fall together into the product with no barrier. ωB97X-D3(BJ) single points at 20 places on that approach, from +18 to -185 kJ/mol over those molecules in their lowest spins, show none over 4 kJ/mol, though one between two of them wouldn't show, and that functional and basis tend to bind more than ωB97M-V does."}]}, {"whole_spin": "triplet", "tries": 192, "path": "The lowest found. A lower one may exist.", "stages": [{"no_barrier": "On the potential the free reactants can fall together into an intermediate with both the old and the new bonds with no barrier. ωB97X-D3(BJ) single points at 17 places on that approach, from -13 to -52 kJ/mol over those molecules in their lowest spins, show none over 4 kJ/mol, though one between two of them wouldn't show, and that functional and basis tend to bind more than ωB97M-V does."}, {"saddle_between": "an intermediate with both the old and the new bonds and the product, by descents in DFT", "imaginary_mode_cm-1": "370i", "enthalpy_over_the_free_reactants_at_298_K_kJ_mol": {"ωB97M-V": 68.4, "PW6B95-D3(BJ)": 52.4, "PBE0-D3(BJ)": 41.5, "r²SCAN-D4": 0.0, "CCSD(T)": 48.1, "range": "68.4 kJ/mol, 163% of their mean size", "signs": "too near zero to tell"}, "of_which_zero_point_kJ_mol": -7.1, "entropy_at_298_K_J_mol_K": -144.3, "parting": ["Si–H 3.54 Å, order 0.00"], "forming": ["Rh–Si 2.27 Å, order 1.02", "Rh–H 1.67 Å, order 0.80"], "charge_on_the_first_reactants_atoms_e": 0.09, "spin_on_them": 1.58, "structure_Å": "Rh 0.00 0.00 0.00; C 1.06 0.08 -1.61; O 1.71 0.04 -2.53; Cl -1.29 -1.60 0.85; Cl -1.01 2.67 -1.90; Si -1.74 0.93 -1.13; H 0.78 0.63 1.34; Cl -3.21 1.42 0.17; Cl -2.47 -0.21 -2.62"}], "lowest_complexes_found": [{"what": "the reactants' complex", "enthalpy_over_the_free_reactants_at_298_K_kJ_mol": {"ωB97M-V": -43.2, "PW6B95-D3(BJ)": -43.0, "PBE0-D3(BJ)": -38.3, "r²SCAN-D4": -46.4, "range": "8.1 kJ/mol, 19% of their mean size", "signs": "agree"}, "entropy_at_298_K_J_mol_K": -146.6, "parting": ["Si–H 1.46 Å, order 0.95"], "forming": ["Rh–Si 3.19 Å, order 0.04", "Rh–H 3.75 Å, order 0.00"], "other_bonds_between_the_two": ["Rh–Cl 2.75 Å, order 0.23", "Rh–Cl 2.75 Å, order 0.23"], "charge_on_the_first_reactants_atoms_e": -0.15, "spin_on_them": 1.87}, {"what": "an intermediate with both the old and the new bonds", "enthalpy_over_the_free_reactants_at_298_K_kJ_mol": {"ωB97M-V": -31.6, "PW6B95-D3(BJ)": -36.6, "PBE0-D3(BJ)": -40.7, "r²SCAN-D4": -58.3, "range": "26.7 kJ/mol, 64% of their mean size", "signs": "agree"}, "entropy_at_298_K_J_mol_K": -139.2, "parting": ["Si–H 1.56 Å, order 0.67"], "forming": ["Rh–Si 2.47 Å, order 0.47", "Rh–H 1.80 Å, order 0.31"], "other_bonds_between_the_two": ["Rh–Cl 2.69 Å, order 0.30"], "charge_on_the_first_reactants_atoms_e": -0.08, "spin_on_them": 1.79}]}], "rates": {"whole_spin": "singlet", "no_saddle": "The methods enter only by the reaction's free energy, so their agreement says nothing of the rate's error.", "°C": [100, 200, 300, 400], "log10_rate_constant_cm3_per_molecule_and_s": {"hard spheres": [-9.6, -9.5, -9.5, -9.5]}, "ωB97M-V_log10_chance_per_collision": [0.0, 0.0, 0.0, 0.0], "ωB97M-V_limited_at_300_°C_by": "the reactants' meeting, so this is only a ceiling, and the need to line up can make the real rate far lower"}, "doubts": ["A single product has to lose its energy in collisions, so at a reactor's low pressure the rate can be far lower, or the product may fall apart in another way.", "Some of these results are doubtful; see the notes after them."], "notes_on_the_results": {"doubts": ["The rate is the singlet path's, which the reactants in their lowest spins can reach only by a change of spin. That crossing wasn't calculated, and can make it far slower.", "The triplet path, which the reactants enter with no crossing, gives a log10 rate constant of -20.1 at 300 °C in ωB97M-V, which is what would remain if they never crossed on the way in."]}, "run_times": ["search over shapes, conformers and spins, with the learned potential OrbMol-v2, 3 runs (4 to 9 atoms): 15 to 37 s each on 4 vCPUs (AMD EPYC, Intel Xeon).", "ωB97X-D3(BJ) relaxations and vibrations, and single points in four functionals, in PySCF (4 atoms): 345 s on 16 vCPUs (Intel Xeon).", "ωB97X-D3(BJ) relaxations and vibrations, and single points in four functionals, in PySCF, 2 runs (5 to 9 atoms): 83 to 1,177 s each on 8 vCPUs (AMD EPYC, Intel Xeon).", "search for a reaction's path, with the learned potential OrbMol-v2, 3 runs (9 atoms): 134 to 377 s each on 16 vCPUs (AMD EPYC).", "ωB97X-D3(BJ) single points along a path, in PySCF, 2 runs (9 atoms): 2,180 to 2,789 s each on 8 vCPUs (AMD EPYC).", "ωB97X-D3(BJ) saddle search and vibrations, and single points in four functionals, in PySCF (9 atoms): 4,753 s on 8 vCPUs (AMD EPYC).", "ωB97X-D3(BJ) relaxation of a complex, its vibrations, and single points in four functionals, in PySCF, 2 runs (9 atoms): 1,744 to 1,998 s each on 8 vCPUs (AMD EPYC).", "CCSD(T) in a triple-zeta basis, and MP2 in that and a quadruple-zeta one, in PySCF (9 atoms): 14,398 s on 32 vCPUs (AMD EPYC).", "CCSD(T) in a triple-zeta basis, and MP2 in that and a quadruple-zeta one, in PySCF (4 atoms): 470 s on 8 vCPUs (AMD EPYC).", "CCSD(T) in a triple-zeta basis, and MP2 in that and a quadruple-zeta one, in PySCF (5 atoms): 143 s on 4 vCPUs (AMD EPYC).", "CCSD(T) in a triple-zeta basis, and MP2 in that and a quadruple-zeta one, in PySCF (9 atoms): 2,761 s on 16 vCPUs (Intel Xeon)."]}